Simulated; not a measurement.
{"material": "Fm-3m CaO(100) on C2/c Y₂GeO₅(10-1)", "family": "junctions of semiconductors and insulators", "design": {"substrate": "Y2GeO5", "film": "CaO", "fit": 1}, "method": "One abrupt interface between two stoichiometric slabs in vacuum, at 0 K, with the film strained to the substrate. Indices are on the axes of each space group's standard setting. Each crystal was relaxed beforehand in r²SCAN+rVV10 in VASP. The learned potential PET-MAD ranked its faces and endings, and with D3 chose the arrangement, and but for magnetic metals and some other magnets set the film's thinning and inner displacements and each slab's far face, which DFT holds as they are. r²SCAN+rVV10 in our DFT code (PAW, 480 eV, dipole correction) relaxed up to 6 Å on each side of the interface, and the same atoms of each slab alone, for up to three pairs of endings. The values are those of the pair with the highest work of separation less the cost of its two cuts, which is the potential's less what the bare slabs gain in DFT. Band edges are those of the unstrained bulk crystals in HSE06, plus any spin–orbit shift from r²SCAN in VASP, lined up by the atoms' potentials in each slab's middle, and followed to the interface along any field there.", "check_against_measurements": {"summary": "The valence offsets were compared with published measurements on 103 pairs, whatever face was measured, and the conduction offsets on 40, many of them derived from measured gaps. They were 0.91 and 0.93 eV off (root mean square). Half of the valence offsets were within 0.38 eV, but 19 missed by over 1 eV, and the worst by 3.9 eV. Sorted afterwards, those with a face that is said to be made neutral by a partly filled plane, or with a warning of a field, did no better than predicting no change, and those with a gap of over 6 eV were about 1.2 eV off. The work and the dipole are unchecked. About a fifth of the library was added after this comparison: most of its magnets, ordered alloys and semimetals, every crystal of over 24 atoms, and those with Pr, Nd or a noble gas.", "properties": {"valence offset": {"bar": "missed, with a mean error in a change of 0.92 eV, against a bar of 0.35 and 1.76 for predicting no change", "least_change_taken_as_resolved": "0.95 eV"}, "conduction offset": {"bar": "missed, with a mean error in a change of 0.70 eV, against a bar of 0.35 and 1.42 for predicting no change", "least_change_taken_as_resolved": "0.95 eV"}}}, "known_limit": "Our DFT code often warns that a k-mesh, which is shifted off Γ, lacks the crystal's symmetry. For 107 bulk crystals with that warning, the HSE06 gaps were within 0.1 eV of VASP's. Its effect on the slabs is untested.", "warnings": ["Only those faces of Y₂GeO₅ that have small cells were tried, so it may have one of lower energy.", "Nothing tests how far the two crystals would react in time, or whether this interface could be grown. Other faces, endings or oxygen contents can give very different values."], "substrate": {"formula": "Y2GeO5", "space_group": "C2/c", "lattice_lengths_A": [14.874, 6.804, 10.409], "face": "(10-1)", "cells_in_the_ending": 1, "outer_planes_before_relaxing": "O₂, Y₂O₂ at 0.4 Å, Ge₂O₂ at 1.0 Å, Y₂O₂ at 1.9 Å", "on_the_relaxed_bare_face": "each element's outermost atom lies at a depth of 0.0 Å for O, 0.7 Å for Y and 0.9 Å for Ge", "hse06_gap_eV": 5.86, "r2scan_rvv10_gap_without_spin_orbit_coupling_eV": 4.73, "spin_orbit_coupling_included": true, "bare_ionisation_energy_eV": 8.14, "bare_electron_affinity_eV": 2.28}, "film": {"formula": "CaO", "space_group": "Fm-3m", "lattice_lengths_A": [4.793, 4.793, 4.793], "face": "(100)", "cells_in_the_ending": 1, "outer_planes_before_relaxing": "CaO, CaO at 2.4 Å", "on_the_relaxed_bare_face": "each element's outermost atom lies at a depth of 0.0 Å for Ca and 0.0 Å for O", "note": "The lattice lengths are the unstrained crystal's, and the bare levels the strained film's.", "hse06_gap_eV": 5.31, "r2scan_rvv10_gap_without_spin_orbit_coupling_eV": 4.16, "spin_orbit_coupling_included": false, "bare_ionisation_energy_eV": 5.0, "bare_electron_affinity_eV": -0.31}, "fit": "8 cells of CaO(100) on 1 of Y₂GeO₅(10-1), with [011] along [010], in 87.6 Å² and 256 atoms; the film is strained by +0.4% and −5.0% in the plane and +1.3% along its normal", "values": {"valence_offset_eV": 1.59, "conduction_offset_eV": 1.04, "work_of_separation_J_per_m2": 0.95, "shortest_distance_across_A": 2.25, "interface_dipole_eV": -1.56, "alignment": "staggered (type II), with the lower conduction edge in Y₂GeO₅ and the higher valence edge in CaO"}, "standard_errors": {}, "definitions": {"valence_offset_eV": "The film's valence edge less the substrate's.", "conduction_offset_eV": "The film's conduction edge less the substrate's.", "work_of_separation_J_per_m2": "The energy to part the interface into two relaxed slabs, with the film still strained.", "shortest_distance_across_A": "The shortest distance between an atom of the substrate and one of the film.", "interface_dipole_eV": "How far joining raises the film's levels against the substrate's, from where a common vacuum level puts them."}, "search": ["the learned potential PET-MAD, with D3's dispersion, relaxed 32 placings, and has a work of separation of 1.01 J/m² for this one", "Y₂GeO₅ ends, before relaxing and in one cell of its face, in O₂, Y₂O₂ at 0.4 Å, Ge₂O₂ at 1.0 Å, Y₂O₂ at 1.9 Å", "CaO ends, before relaxing and in one cell of its face, in CaO, CaO at 2.4 Å"], "other_endings": [], "bonding": "shortest distance across 2.25 Å (O–Y, the film's atom first); contacts within 1.17 times their covalent radii and 0.7 Å of both atoms' shortest: O–Y 2.3 per nm² at 2.25 Å, Ca–O 4.6 per nm² at 2.37 Å", "structure": {"cell_A": [[6.804, 0.0, 0.0], [0.0, 12.879, 0.0], [0.0, 0.0, 51.84]], "symbols": "O O O O Y Y O O Ge Ge Y Y O O O O O O O O Y Y Ge Ge O O Y Y O O O O O O O O Y Y O O Ge Ge Y Y O O O O O O O O Y Y Ge Ge O O Y Y O O O O O O O O Y Y O O Ge Ge Y Y O O O O O O O O Y Y Ge Ge O O Y Y O O O O O O O O Y Y O O Ge Ge Y Y O O O O O O O O Y Y Ge Ge O O Y Y O O O O Ca O Ca O Ca O Ca O Ca O Ca O Ca O Ca O Ca O Ca O Ca O Ca O Ca O Ca O Ca O Ca O Ca O Ca O Ca O Ca O Ca O Ca O Ca O Ca O Ca O Ca O Ca O Ca O Ca O Ca O Ca O Ca O Ca O Ca O Ca O Ca O Ca O Ca O Ca O Ca O Ca O Ca O Ca O Ca O Ca O Ca O Ca O Ca O Ca O Ca O Ca O Ca O Ca O Ca O Ca O Ca O Ca O Ca O Ca O Ca O Ca O Ca O Ca O Ca O", "substrate_atoms": 128, "positions_from_the_learned_potential_A": [[1.63, 6.47, 6.7], [1.79, 0.03, 6.69], [0.5, 9.28, 6.52], [2.93, 2.85, 6.55], [1.6, 4.4, 7.29], [1.81, 10.84, 7.29], [3.9, 10.44, 7.58], [6.31, 4.01, 7.58], [0.85, 7.83, 7.42], [2.56, 1.39, 7.43], [5.95, 1.99, 8.39], [4.25, 8.42, 8.39], [1.99, 8.57, 8.6], [1.4, 2.13, 8.6], [3.96, 0.9, 8.41], [6.25, 7.34, 8.39], [6.32, 12.65, 8.99], [3.88, 6.21, 8.99], [1.36, 4.98, 9.48], [2.04, 11.42, 9.48], [4.31, 11.71, 9.36], [5.9, 5.28, 9.35], [2.77, 5.74, 10.25], [0.63, 12.18, 10.25], [6.06, 3.07, 10.22], [4.14, 9.51, 10.22], [1.75, 9.24, 10.76], [1.66, 2.79, 10.76], [3.41, 4.28, 10.98], [6.8, 10.72, 10.97], [2.37, 7.05, 11.29], [1.04, 0.61, 11.29], [4.43, 12.03, 11.65], [5.78, 5.59, 11.65], [3.41, 1.9, 11.99], [6.79, 8.34, 11.99], [5.05, 9.83, 12.2], [5.15, 3.39, 12.2], [0.67, 3.07, 12.69], [2.73, 9.5, 12.69], [4.05, 0.45, 12.74], [6.16, 6.89, 12.74], [2.51, 7.35, 13.51], [0.89, 0.91, 13.51], [5.44, 1.17, 13.57], [4.77, 7.61, 13.57], [0.49, 6.39, 13.97], [2.91, 12.83, 13.97], [2.91, 5.19, 14.08], [0.49, 11.63, 14.08], [4.77, 10.41, 14.48], [5.44, 3.97, 14.48], [0.89, 4.23, 14.54], [2.51, 10.67, 14.54], [6.16, 11.14, 15.31], [4.05, 4.7, 15.31], [2.73, 8.52, 15.36], [0.67, 2.08, 15.36], [5.15, 1.76, 15.84], [5.05, 8.2, 15.84], [6.79, 9.68, 16.05], [3.41, 3.24, 16.05], [5.75, 12.45, 16.36], [4.46, 6.01, 16.36], [1.05, 4.54, 16.79], [2.35, 10.98, 16.79], [0.01, 7.31, 17.1], [3.39, 0.87, 17.1], [1.65, 2.36, 17.3], [1.75, 8.8, 17.3], [4.07, 8.48, 17.79], [6.13, 2.04, 17.79], [0.65, 5.86, 17.84], [2.75, 12.3, 17.84], [5.91, 12.76, 18.61], [4.29, 6.32, 18.61], [2.03, 6.58, 18.67], [1.37, 0.14, 18.67], [3.89, 11.8, 19.07], [6.31, 5.36, 19.07], [6.31, 10.6, 19.18], [3.89, 4.16, 19.18], [1.37, 2.94, 19.58], [2.03, 9.38, 19.58], [4.29, 9.64, 19.64], [5.91, 3.2, 19.64], [2.75, 3.67, 20.41], [0.65, 10.11, 20.41], [6.13, 1.05, 20.46], [4.07, 7.49, 20.46], [1.75, 7.17, 20.94], [1.65, 0.73, 20.94], [3.43, 2.2, 21.1], [6.78, 8.63, 21.09], [2.36, 4.97, 21.49], [1.04, 11.41, 21.5], [4.35, 9.93, 21.91], [5.86, 3.49, 21.91], [3.3, 12.71, 22.33], [0.1, 6.27, 22.33], [5.06, 7.74, 22.36], [5.14, 1.3, 22.36], [0.72, 1.04, 22.92], [2.68, 7.48, 22.92], [4.02, 11.25, 22.97], [6.19, 4.81, 22.97], [2.46, 5.35, 23.76], [0.94, 11.79, 23.76], [5.48, 12.03, 23.6], [4.73, 5.59, 23.6], [0.4, 4.39, 24.36], [2.99, 10.83, 24.36], [2.88, 3.16, 24.09], [0.52, 9.6, 24.07], [4.73, 8.4, 24.55], [5.47, 1.96, 24.54], [0.96, 2.11, 24.74], [2.43, 8.54, 24.74], [6.13, 9.15, 25.29], [4.08, 2.71, 25.29], [2.96, 6.61, 25.63], [0.44, 0.18, 25.63], [5.15, 12.65, 25.83], [5.07, 6.2, 25.82], [0.08, 7.73, 26.0], [3.33, 1.29, 26.01], [5.74, 10.55, 26.19], [4.49, 4.11, 26.19], [5.11, 12.39, 45.32], [3.41, 1.12, 45.28], [3.41, 1.12, 42.92], [5.11, 12.4, 42.9], [5.11, 12.39, 40.5], [3.41, 1.13, 40.5], [3.41, 1.13, 38.08], [5.11, 12.39, 38.08], [5.11, 12.39, 35.65], [3.41, 1.13, 35.65], [3.41, 1.13, 33.22], [5.11, 12.39, 33.22], [5.11, 12.4, 30.81], [3.41, 1.12, 30.84], [3.34, 1.16, 28.36], [5.09, 12.47, 28.08], [5.11, 9.17, 45.32], [3.41, 10.78, 45.28], [3.41, 10.78, 42.92], [5.11, 9.18, 42.9], [5.11, 9.17, 40.5], [3.41, 10.78, 40.5], [3.41, 10.78, 38.08], [5.11, 9.17, 38.08], [5.11, 9.17, 35.65], [3.41, 10.78, 35.65], [3.41, 10.78, 33.22], [5.11, 9.17, 33.22], [5.12, 9.17, 30.81], [3.44, 10.79, 30.82], [3.43, 10.76, 28.42], [5.08, 9.12, 28.57], [5.11, 5.95, 45.32], [3.41, 7.56, 45.28], [3.41, 7.56, 42.92], [5.11, 5.96, 42.9], [5.11, 5.96, 40.5], [3.41, 7.56, 40.5], [3.41, 7.56, 38.08], [5.11, 5.96, 38.08], [5.11, 5.96, 35.65], [3.41, 7.56, 35.65], [3.41, 7.56, 33.22], [5.11, 5.96, 33.22], [5.11, 5.96, 30.81], [3.41, 7.55, 30.82], [3.34, 7.55, 28.42], [5.13, 6.03, 28.08], [5.11, 2.73, 45.32], [3.41, 4.34, 45.28], [3.41, 4.34, 42.92], [5.11, 2.74, 42.9], [5.11, 2.74, 40.5], [3.41, 4.35, 40.5], [3.41, 4.35, 38.08], [5.11, 2.74, 38.08], [5.11, 2.74, 35.65], [3.41, 4.35, 35.65], [3.41, 4.35, 33.22], [5.11, 2.74, 33.22], [5.1, 2.73, 30.81], [3.43, 4.36, 30.81], [3.39, 4.32, 28.29], [5.15, 2.68, 28.57], [1.71, 12.39, 45.32], [0.01, 1.12, 45.28], [0.01, 1.12, 42.92], [1.71, 12.4, 42.9], [1.71, 12.39, 40.5], [0.01, 1.13, 40.5], [0.01, 1.13, 38.08], [1.71, 12.39, 38.08], [1.71, 12.39, 35.65], [0.01, 1.13, 35.65], [0.01, 1.13, 33.22], [1.71, 12.39, 33.22], [1.71, 12.38, 30.82], [0.01, 1.11, 30.82], [0.08, 1.11, 28.42], [1.74, 12.35, 28.57], [1.71, 9.17, 45.32], [0.01, 10.78, 45.28], [0.01, 10.78, 42.92], [1.71, 9.18, 42.9], [1.71, 9.17, 40.5], [0.01, 10.78, 40.5], [0.01, 10.78, 38.08], [1.71, 9.17, 38.08], [1.71, 9.17, 35.65], [0.01, 10.78, 35.65], [0.01, 10.78, 33.22], [1.71, 9.17, 33.22], [1.71, 9.18, 30.8], [6.79, 10.79, 30.81], [0.03, 10.76, 28.29], [1.76, 9.2, 28.39], [1.71, 5.95, 45.32], [0.01, 7.56, 45.28], [0.01, 7.56, 42.92], [1.71, 5.96, 42.9], [1.71, 5.96, 40.5], [0.01, 7.56, 40.5], [0.01, 7.56, 38.08], [1.71, 5.96, 38.08], [1.71, 5.96, 35.65], [0.01, 7.56, 35.65], [0.01, 7.56, 33.22], [1.71, 5.96, 33.22], [1.71, 5.94, 30.82], [0.01, 7.56, 30.84], [0.08, 7.6, 28.36], [1.68, 5.92, 28.57], [1.71, 2.73, 45.32], [0.01, 4.34, 45.28], [0.01, 4.34, 42.92], [1.71, 2.74, 42.9], [1.71, 2.74, 40.5], [0.01, 4.35, 40.5], [0.01, 4.35, 38.08], [1.71, 2.74, 38.08], [1.71, 2.74, 35.65], [0.01, 4.35, 35.65], [0.01, 4.35, 33.22], [1.71, 2.74, 33.22], [1.71, 2.74, 30.8], [6.79, 4.35, 30.82], [6.79, 4.32, 28.42], [1.66, 2.76, 28.4]], "relaxed_positions_A": [[1.63, 6.47, 6.7], [1.79, 0.03, 6.69], [0.5, 9.28, 6.52], [2.93, 2.85, 6.55], [1.6, 4.4, 7.29], [1.81, 10.84, 7.29], [3.9, 10.44, 7.58], [6.31, 4.01, 7.58], [0.85, 7.83, 7.42], [2.56, 1.39, 7.43], [5.95, 1.99, 8.39], [4.25, 8.42, 8.39], [1.99, 8.57, 8.6], [1.4, 2.13, 8.6], [3.96, 0.9, 8.41], [6.25, 7.34, 8.39], [6.32, 12.65, 8.99], [3.88, 6.21, 8.99], [1.36, 4.98, 9.48], [2.04, 11.42, 9.48], [4.31, 11.71, 9.36], [5.9, 5.28, 9.35], [2.77, 5.74, 10.25], [0.63, 12.18, 10.25], [6.06, 3.07, 10.22], [4.14, 9.51, 10.22], [1.75, 9.24, 10.76], [1.66, 2.79, 10.76], [3.41, 4.28, 10.98], [6.8, 10.72, 10.97], [2.37, 7.05, 11.29], [1.04, 0.61, 11.29], [4.43, 12.03, 11.65], [5.78, 5.59, 11.65], [3.41, 1.9, 11.99], [6.79, 8.34, 11.99], [5.05, 9.83, 12.2], [5.15, 3.39, 12.2], [0.67, 3.07, 12.69], [2.73, 9.5, 12.69], [4.05, 0.45, 12.74], [6.16, 6.89, 12.74], [2.51, 7.35, 13.51], [0.89, 0.91, 13.51], [5.44, 1.17, 13.57], [4.77, 7.61, 13.57], [0.49, 6.39, 13.97], [2.91, 12.83, 13.97], [2.91, 5.19, 14.08], [0.49, 11.63, 14.08], [4.77, 10.41, 14.48], [5.44, 3.97, 14.48], [0.89, 4.23, 14.54], [2.51, 10.67, 14.54], [6.16, 11.14, 15.31], [4.05, 4.7, 15.31], [2.73, 8.52, 15.36], [0.67, 2.08, 15.36], [5.15, 1.76, 15.84], [5.05, 8.2, 15.84], [6.79, 9.68, 16.05], [3.41, 3.24, 16.05], [5.75, 12.45, 16.36], [4.46, 6.01, 16.36], [1.05, 4.54, 16.79], [2.35, 10.98, 16.79], [0.01, 7.31, 17.1], [3.39, 0.87, 17.1], [1.65, 2.36, 17.3], [1.75, 8.8, 17.3], [4.07, 8.48, 17.79], [6.13, 2.04, 17.79], [0.65, 5.86, 17.84], [2.75, 12.3, 17.84], [5.91, 12.76, 18.61], [4.29, 6.32, 18.61], [2.03, 6.58, 18.67], [1.37, 0.14, 18.67], [3.89, 11.8, 19.07], [6.31, 5.36, 19.07], [6.31, 10.6, 19.18], [3.89, 4.16, 19.18], [1.37, 2.94, 19.58], [2.03, 9.38, 19.58], [4.29, 9.64, 19.64], [5.91, 3.2, 19.64], [2.75, 3.67, 20.41], [0.65, 10.11, 20.41], [6.13, 1.05, 20.46], [4.07, 7.49, 20.46], [1.75, 7.17, 20.94], [1.65, 0.73, 20.94], [3.44, 2.19, 21.07], [6.77, 8.63, 21.07], [2.36, 4.97, 21.49], [1.04, 11.41, 21.48], [4.34, 9.93, 21.9], [5.87, 3.49, 21.9], [3.31, 12.72, 22.29], [0.09, 6.28, 22.29], [5.06, 7.75, 22.36], [5.14, 1.31, 22.36], [0.72, 1.03, 22.91], [2.68, 7.47, 22.91], [4.01, 11.26, 22.96], [6.2, 4.82, 22.96], [2.48, 5.35, 23.77], [0.92, 11.79, 23.77], [5.47, 12.05, 23.58], [4.74, 5.61, 23.58], [0.42, 4.4, 24.34], [2.98, 10.84, 24.35], [2.89, 3.14, 24.01], [0.52, 9.58, 24.01], [4.73, 8.41, 24.55], [5.48, 1.97, 24.55], [0.97, 2.11, 24.73], [2.43, 8.55, 24.73], [6.15, 9.15, 25.25], [4.06, 2.71, 25.25], [2.96, 6.63, 25.61], [0.44, 0.19, 25.61], [5.14, 12.65, 25.81], [5.07, 6.21, 25.81], [0.1, 7.73, 25.97], [3.31, 1.29, 25.97], [5.81, 10.58, 26.13], [4.4, 4.14, 26.13], [5.11, 12.39, 45.3], [3.41, 1.12, 45.25], [3.41, 1.13, 42.9], [5.11, 12.4, 42.88], [5.11, 12.4, 40.48], [3.41, 1.13, 40.48], [3.41, 1.13, 38.05], [5.11, 12.4, 38.05], [5.11, 12.4, 35.63], [3.41, 1.13, 35.63], [3.41, 1.13, 33.2], [5.11, 12.4, 33.2], [5.11, 12.41, 30.8], [3.4, 1.12, 30.8], [3.33, 1.17, 28.34], [5.08, 12.48, 28.05], [5.11, 9.17, 45.3], [3.41, 10.78, 45.25], [3.41, 10.79, 42.9], [5.11, 9.18, 42.88], [5.11, 9.18, 40.48], [3.41, 10.79, 40.48], [3.41, 10.79, 38.05], [5.11, 9.18, 38.05], [5.11, 9.18, 35.63], [3.41, 10.79, 35.63], [3.41, 10.79, 33.2], [5.11, 9.18, 33.2], [5.12, 9.17, 30.78], [3.43, 10.79, 30.78], [3.42, 10.77, 28.4], [5.07, 9.12, 28.52], [5.11, 5.95, 45.3], [3.41, 7.56, 45.25], [3.41, 7.57, 42.9], [5.11, 5.96, 42.88], [5.11, 5.96, 40.48], [3.41, 7.57, 40.48], [3.41, 7.57, 38.05], [5.11, 5.96, 38.05], [5.11, 5.96, 35.63], [3.41, 7.57, 35.63], [3.41, 7.57, 33.2], [5.11, 5.96, 33.2], [5.11, 5.97, 30.8], [3.4, 7.55, 30.78], [3.34, 7.55, 28.39], [5.13, 6.04, 28.05], [5.11, 2.73, 45.3], [3.41, 4.34, 45.25], [3.41, 4.35, 42.9], [5.11, 2.74, 42.88], [5.11, 2.74, 40.48], [3.41, 4.35, 40.48], [3.41, 4.35, 38.05], [5.11, 2.74, 38.05], [5.11, 2.74, 35.63], [3.41, 4.35, 35.63], [3.41, 4.35, 33.2], [5.11, 2.74, 33.2], [5.1, 2.73, 30.78], [3.43, 4.36, 30.77], [3.39, 4.33, 28.27], [5.15, 2.68, 28.52], [1.71, 12.39, 45.3], [0.01, 1.12, 45.25], [0.01, 1.13, 42.9], [1.71, 12.4, 42.88], [1.71, 12.4, 40.48], [0.01, 1.13, 40.48], [0.01, 1.13, 38.05], [1.71, 12.4, 38.05], [1.71, 12.4, 35.63], [0.01, 1.13, 35.63], [0.01, 1.13, 33.2], [1.71, 12.4, 33.2], [1.71, 12.39, 30.8], [0.01, 1.11, 30.78], [0.08, 1.11, 28.39], [1.73, 12.36, 28.54], [1.71, 9.17, 45.3], [0.01, 10.78, 45.25], [0.01, 10.79, 42.9], [1.71, 9.18, 42.88], [1.71, 9.18, 40.48], [0.01, 10.79, 40.48], [0.01, 10.79, 38.05], [1.71, 9.18, 38.05], [1.71, 9.18, 35.63], [0.01, 10.79, 35.63], [0.01, 10.79, 33.2], [1.71, 9.18, 33.2], [1.7, 9.19, 30.78], [6.79, 10.8, 30.77], [0.03, 10.77, 28.27], [1.76, 9.21, 28.36], [1.71, 5.95, 45.3], [0.01, 7.56, 45.25], [0.01, 7.57, 42.9], [1.71, 5.96, 42.88], [1.71, 5.96, 40.48], [0.01, 7.57, 40.48], [0.01, 7.57, 38.05], [1.71, 5.96, 38.05], [1.71, 5.96, 35.63], [0.01, 7.57, 35.63], [0.01, 7.57, 33.2], [1.71, 5.96, 33.2], [1.71, 5.95, 30.8], [0.01, 7.56, 30.8], [0.08, 7.61, 28.34], [1.68, 5.92, 28.54], [1.71, 2.73, 45.3], [0.01, 4.34, 45.25], [0.01, 4.35, 42.9], [1.71, 2.74, 42.88], [1.71, 2.74, 40.48], [0.01, 4.35, 40.48], [0.01, 4.35, 38.05], [1.71, 2.74, 38.05], [1.71, 2.74, 35.63], [0.01, 4.35, 35.63], [0.01, 4.35, 33.2], [1.71, 2.74, 33.2], [1.71, 2.75, 30.78], [6.79, 4.35, 30.78], [6.8, 4.33, 28.4], [1.66, 2.77, 28.36]], "largest_force_eV_per_A": 0.066}, "run_times": ["structure search with the learned potential PET-MAD and D3 (256 atoms): 689 s on 16 vCPUs (AMD EPYC).", "r²SCAN+rVV10 potentials and edges of a bulk crystal in our DFT code, 2 runs (2 to 32 atoms): 4 to 24 s each on 16 vCPUs (AMD EPYC, Intel Xeon).", "HSE06 band edges of a bulk crystal in our DFT code (32 atoms): 8 s on 60 vCPUs (AMD EPYC).", "HSE06 band edges of a bulk crystal in our DFT code (2 atoms): 9 s on 16 vCPUs (AMD EPYC).", "r²SCAN+rVV10 relaxation of a slab in our DFT code, 3 runs (128 to 256 atoms): 187 to 2,000 s each on 16 vCPUs (Intel Xeon).", "r²SCAN+rVV10 single point of a slab in our DFT code, 3 runs (128 to 256 atoms): 78 to 991 s each on 16 vCPUs (Intel Xeon)."]}